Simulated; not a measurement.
{"material": "P6₃mc AlN(0001)A on P6₃/mmc GaS(0001)", "family": "junctions of semiconductors and insulators", "design": {"substrate": "GaS", "film": "AlN", "fit": 1}, "method": "One abrupt interface between two stoichiometric slabs in vacuum, at 0 K, with the film strained to the substrate. Indices are on the axes of each space group's standard setting. Each crystal was relaxed beforehand in r²SCAN+rVV10 in VASP. The learned potential PET-MAD ranked its faces and endings, and with D3 chose the arrangement, and but for magnetic metals and some other magnets set the film's thinning and inner displacements and each slab's far face, which DFT holds as they are. r²SCAN+rVV10 in our DFT code (PAW, 480 eV, dipole correction) relaxed up to 6 Å on each side of the interface, and the same atoms of each slab alone, for up to three pairs of endings. The values are those of the pair with the highest work of separation less the cost of its two cuts, which is the potential's less what the bare slabs gain in DFT. Band edges are those of the unstrained bulk crystals in HSE06, plus any spin–orbit shift from r²SCAN in VASP, lined up by the atoms' potentials in each slab's middle, and followed to the interface along any field there.", "check_against_measurements": {"summary": "The valence offsets were compared with published measurements on 103 pairs, whatever face was measured, and the conduction offsets on 40, many of them derived from measured gaps. They were 0.91 and 0.93 eV off (root mean square). Half of the valence offsets were within 0.38 eV, but 19 missed by over 1 eV, and the worst by 3.9 eV. Sorted afterwards, those with a face that is said to be made neutral by a partly filled plane, or with a warning of a field, did no better than predicting no change, and those with a gap of over 6 eV were about 1.2 eV off. The work and the dipole are unchecked. About a fifth of the library was added after this comparison: most of its magnets, ordered alloys and semimetals, every crystal of over 24 atoms, and those with Pr, Nd or a noble gas.", "properties": {"valence offset": {"bar": "missed, with a mean error in a change of 0.92 eV, against a bar of 0.35 and 1.76 for predicting no change", "least_change_taken_as_resolved": "0.95 eV"}, "conduction offset": {"bar": "missed, with a mean error in a change of 0.70 eV, against a bar of 0.35 and 1.42 for predicting no change", "least_change_taken_as_resolved": "0.95 eV"}}}, "warnings": ["Nothing tests how far the two crystals would react in time, or whether this interface could be grown. Other faces, endings or oxygen contents can give very different values."], "caution": "Some of these results are doubtful; see the notes after them.", "substrate": {"formula": "GaS", "space_group": "P6_3/mmc", "lattice_lengths_A": [3.578, 3.578, 15.471], "face": "(0001)", "cells_in_the_ending": 1, "outer_planes_before_relaxing": "S, Ga at 1.1 Å", "on_the_relaxed_bare_face": "each element's outermost atom lies at a depth of 0.0 Å for S and 1.1 Å for Ga", "hse06_gap_eV": 2.28, "r2scan_rvv10_gap_without_spin_orbit_coupling_eV": 1.82, "spin_orbit_coupling_included": true, "bare_ionisation_energy_eV": 6.06, "bare_electron_affinity_eV": 3.79}, "film": {"formula": "AlN", "space_group": "P6_3mc", "lattice_lengths_A": [3.102, 3.102, 4.972], "face": "(0001)A", "cells_in_the_ending": 4, "outer_planes_before_relaxing": "N, Al₄ at 1.9 Å, N₄ at 2.5 Å", "on_the_relaxed_bare_face": "each element's outermost atom lies at a depth of 0.0 Å for N and 1.1 Å for Al", "note": "The lattice lengths are the unstrained crystal's, and the bare levels the strained film's.", "hse06_gap_eV": 5.64, "r2scan_rvv10_gap_without_spin_orbit_coupling_eV": 4.88, "spin_orbit_coupling_included": false, "bare_ionisation_energy_eV": 8.22, "bare_electron_affinity_eV": 2.57}, "fit": "4 cells of AlN(0001)A on 3 of GaS(0001), with [2-1-10] along [1-100], in 33.3 Å² and 108 atoms; the film is strained by −0.1% and −0.1% in the plane and +0.1% along its normal", "values": {"valence_offset_eV": -2.48, "conduction_offset_eV": 0.89, "work_of_separation_J_per_m2": 0.99, "shortest_distance_across_A": 1.94, "interface_dipole_eV": -0.32, "alignment": "straddling (type I), with the lower conduction edge in GaS and the higher valence edge in GaS"}, "standard_errors": {"valence_offset_eV": 0.07, "conduction_offset_eV": 0.07, "interface_dipole_eV": 0.07}, "definitions": {"valence_offset_eV": "The film's valence edge less the substrate's.", "conduction_offset_eV": "The film's conduction edge less the substrate's.", "work_of_separation_J_per_m2": "The energy to part the interface into two relaxed slabs, with the film still strained.", "shortest_distance_across_A": "The shortest distance between an atom of the substrate and one of the film.", "interface_dipole_eV": "How far joining raises the film's levels against the substrate's, from where a common vacuum level puts them.", "standard_errors": "Rough allowances for tied endings, a field in a slab, charge in r²SCAN's bands or a semimetal's gap on the k-mesh. They aren't statistical, and leave out the method's own error."}, "search": ["the learned potential PET-MAD, with D3's dispersion, relaxed 32 placings of 2 pairs of endings, and has a work of separation of 1.22 J/m² for this one", "GaS ends, before relaxing and in one cell of its face, in S, Ga at 1.1 Å", "AlN(0001)A is made neutral by a partly filled outer plane, and ends, before relaxing and in 4 cells of its face, in N, Al₄ at 1.9 Å, N₄ at 2.5 Å"], "other_endings": ["in the same DFT with AlN ending in Al₃, N₄ at 0.6 Å, Al₄ at 2.5 Å, which ranks 0.33 J/m² behind: valence offset +0.13 eV, conduction offset +3.50 eV, dipole −0.11 eV and work of separation 0.40 J/m², with a bare ionisation energy of 5.83 eV for AlN and Al–S nearest across (its joined cell's furthest atom, of Al, moved 0.32 Å; less sure, for a field in a slab, next to no gap in the joined cell and states deep in a bare slab's gap)"], "bonding": "shortest distance across 1.94 Å (N–Ga, the film's atom first); contacts within 1.17 times their covalent radii and 0.7 Å of both atoms' shortest: N–Ga 9.0 per nm² at 1.94 Å, Al–S 9.0 per nm² at 2.25–2.26 Å", "structure": {"cell_A": [[0.0, 6.198, 0.0], [-5.368, -3.099, 0.0], [0.0, 0.0, 56.0]], "symbols": "S Ga Ga S S Ga Ga S S Ga Ga S S Ga Ga S S Ga Ga S S Ga Ga S S Ga Ga S S Ga Ga S S Ga Ga S N N N Al Al Al Al N N N N Al Al Al Al N N N N Al Al Al Al N N N N Al Al Al Al N N N N Al Al Al Al N N N N Al Al Al Al N N N N Al Al Al Al N N N N Al Al Al Al N N N N Al Al Al Al N", "substrate_atoms": 36, "positions_from_the_learned_potential_A": [[-3.58, 2.07, 6.76], [-1.79, 1.04, 7.84], [-1.79, 1.03, 10.28], [-3.58, 2.07, 11.36], [-1.79, 1.03, 14.51], [-3.58, 2.07, 15.58], [-3.58, 2.07, 18.02], [-1.79, 1.03, 19.09], [-3.58, 2.07, 22.24], [-1.83, 1.0, 23.33], [-2.08, 0.68, 25.76], [-3.53, 2.62, 26.71], [-5.37, -1.03, 6.76], [-3.58, -2.06, 7.84], [-3.58, 4.13, 10.28], [-5.37, -1.03, 11.36], [-3.58, -2.07, 14.51], [-5.37, -1.03, 15.58], [-5.37, -1.03, 18.02], [-3.58, -2.07, 19.09], [-5.37, -1.03, 22.24], [-3.58, -2.02, 23.33], [-3.73, -1.65, 25.76], [-0.51, 1.82, 26.71], [-1.79, -1.03, 6.76], [-0.0, 4.13, 7.84], [-5.37, 1.03, 10.28], [-1.79, 5.16, 11.36], [-5.37, 1.03, 14.51], [-1.79, 5.16, 15.58], [-1.79, 5.16, 18.02], [-5.37, 1.03, 19.09], [-1.79, 5.16, 22.24], [-5.32, 1.01, 23.33], [-4.92, 0.94, 25.76], [-1.32, 4.84, 26.7], [-5.34, 3.09, 49.24], [-2.7, 4.62, 49.24], [-2.7, 1.56, 49.24], [-1.02, 1.33, 48.71], [-1.02, 4.85, 48.71], [-3.58, 3.09, 48.79], [-3.33, -0.01, 48.71], [-0.88, 1.57, 46.85], [-0.88, 4.62, 46.85], [-3.58, 3.09, 46.82], [-3.61, -0.01, 46.85], [-0.0, 3.09, 46.25], [-5.34, 3.09, 46.28], [-2.7, 4.62, 46.28], [-2.7, 1.57, 46.28], [-0.0, 3.09, 44.38], [-0.0, 6.19, 44.38], [-2.68, 4.64, 44.38], [-2.68, 1.55, 44.38], [-0.89, 1.55, 43.79], [-0.89, 4.64, 43.79], [-3.58, 3.09, 43.79], [-3.58, -0.0, 43.79], [-0.9, 1.55, 41.89], [-0.9, 4.65, 41.89], [-3.58, 3.1, 41.89], [-3.58, -0.0, 41.89], [-0.0, 3.1, 41.3], [-0.0, 6.2, 41.3], [-2.69, 4.65, 41.3], [-2.69, 1.55, 41.3], [-0.0, 3.09, 39.41], [-0.0, 6.19, 39.41], [-2.68, 4.64, 39.41], [-2.68, 1.55, 39.41], [-0.89, 1.55, 38.81], [-0.89, 4.64, 38.81], [-3.58, 3.09, 38.81], [-3.58, -0.0, 38.81], [-0.9, 1.55, 36.92], [-0.9, 4.65, 36.92], [-3.58, 3.1, 36.92], [-3.58, -0.0, 36.92], [-0.0, 3.1, 36.33], [-0.0, 6.2, 36.33], [-2.69, 4.65, 36.33], [-2.69, 1.55, 36.33], [-0.0, 3.09, 34.43], [-0.0, 6.19, 34.43], [-2.68, 4.64, 34.43], [-2.68, 1.55, 34.43], [-0.89, 1.55, 33.84], [-0.89, 4.64, 33.84], [-3.58, 3.09, 33.84], [-3.58, -0.0, 33.84], [-0.89, 1.55, 31.94], [-0.91, 4.64, 31.93], [-3.58, 3.08, 31.93], [-3.58, -0.01, 31.95], [-5.35, 0.01, 31.36], [-0.0, 6.19, 31.39], [-2.71, -1.55, 31.36], [-2.68, 1.52, 31.36], [-5.34, 0.04, 29.45], [-5.37, 3.09, 29.49], [-2.74, -1.56, 29.44], [-2.65, 1.5, 29.45], [-0.85, 1.57, 28.95], [-0.94, 4.67, 28.94], [-3.58, 3.04, 28.95], [-3.58, -0.01, 28.73], [-3.58, -0.01, 26.79]], "relaxed_positions_A": [[-3.58, 2.07, 6.76], [-1.79, 1.04, 7.84], [-1.79, 1.03, 10.28], [-3.58, 2.07, 11.36], [-1.79, 1.03, 14.51], [-3.58, 2.07, 15.58], [-3.58, 2.07, 18.02], [-1.79, 1.03, 19.09], [-3.58, 2.07, 22.24], [-1.82, 1.0, 23.33], [-2.0, 0.44, 25.72], [-3.49, 2.76, 26.72], [-5.37, -1.03, 6.76], [-3.58, -2.06, 7.84], [-3.58, 4.13, 10.28], [-5.37, -1.03, 11.36], [-3.58, -2.07, 14.51], [-5.37, -1.03, 15.58], [-5.37, -1.03, 18.02], [-3.58, -2.07, 19.09], [-5.37, -1.03, 22.24], [-3.59, -2.02, 23.33], [-3.97, -1.59, 25.72], [-0.67, 1.82, 26.71], [-1.79, -1.03, 6.76], [-0.0, 4.13, 7.84], [-5.37, 1.03, 10.28], [-1.79, 5.16, 11.36], [-5.37, 1.03, 14.51], [-1.79, 5.16, 15.58], [-1.79, 5.16, 18.02], [-5.37, 1.03, 19.09], [-1.79, 5.16, 22.24], [-5.32, 1.02, 23.33], [-4.75, 1.13, 25.72], [-1.25, 4.72, 26.7], [-5.35, 3.09, 49.26], [-2.7, 4.62, 49.26], [-2.71, 1.57, 49.26], [-1.03, 1.33, 48.72], [-1.02, 4.86, 48.72], [-3.58, 3.09, 48.81], [-3.34, -0.01, 48.72], [-0.89, 1.57, 46.87], [-0.89, 4.62, 46.87], [-3.58, 3.1, 46.84], [-3.61, -0.0, 46.87], [-0.01, 3.1, 46.26], [-5.35, 3.1, 46.29], [-2.7, 4.62, 46.29], [-2.7, 1.57, 46.29], [-0.01, 3.1, 44.39], [-0.01, 6.2, 44.39], [-2.69, 4.65, 44.39], [-2.69, 1.55, 44.39], [-0.9, 1.55, 43.8], [-0.9, 4.65, 43.8], [-3.58, 3.1, 43.8], [-3.58, -0.0, 43.8], [-0.9, 1.55, 41.91], [-0.9, 4.65, 41.91], [-3.58, 3.1, 41.91], [-3.58, 0.0, 41.91], [-0.01, 3.1, 41.32], [-0.01, 6.2, 41.32], [-2.69, 4.65, 41.32], [-2.69, 1.55, 41.32], [-0.01, 3.1, 39.42], [-0.01, 6.2, 39.42], [-2.69, 4.65, 39.42], [-2.69, 1.55, 39.42], [-0.9, 1.55, 38.83], [-0.9, 4.65, 38.83], [-3.58, 3.1, 38.83], [-3.58, -0.0, 38.83], [-0.9, 1.55, 36.93], [-0.9, 4.65, 36.93], [-3.58, 3.1, 36.93], [-3.58, 0.0, 36.93], [-0.01, 3.1, 36.34], [-0.01, 6.2, 36.34], [-2.69, 4.65, 36.34], [-2.69, 1.55, 36.34], [-0.01, 3.1, 34.44], [-0.01, 6.2, 34.44], [-2.69, 4.65, 34.44], [-2.69, 1.55, 34.44], [-0.9, 1.55, 33.85], [-0.9, 4.65, 33.85], [-3.58, 3.1, 33.85], [-3.58, -0.0, 33.85], [-0.89, 1.56, 31.95], [-0.91, 4.65, 31.95], [-3.58, 3.09, 31.95], [-3.58, -0.0, 31.97], [-5.36, 0.01, 31.36], [-0.01, 6.2, 31.39], [-2.71, -1.54, 31.36], [-2.68, 1.53, 31.36], [-5.35, 0.04, 29.45], [-5.38, 3.1, 29.51], [-2.74, -1.55, 29.45], [-2.67, 1.51, 29.45], [-0.86, 1.56, 28.94], [-0.93, 4.67, 28.94], [-3.59, 3.06, 28.95], [-3.58, -0.0, 28.7], [-3.58, -0.0, 26.76]], "largest_force_eV_per_A": 0.051}, "notes_on_the_results": {"warnings": ["The slab of AlN carries a field, by which its levels are put 0.44 eV lower at the interface than in its middle. The values are less sure for that.", "Alone, the slab of AlN has states deep in its gap, as a face that isn't fully reconstructed does. Its bare levels, the dipole and the work may therefore be far from a real surface's, and so may the line-up where the crystals hardly bond.", "The joined cell has next to no gap in r²SCAN, so the offsets depend on how the states there are filled.", "Alone, the slab of AlN has rearranged, moving an atom of N by 1.9 Å. Its bare levels are that slab's, and the work is measured against it."]}, "run_times": ["structure search with the learned potential PET-MAD and D3 (108 atoms): 244 s on 16 vCPUs (AMD EPYC).", "r²SCAN+rVV10 potentials and edges of a bulk crystal in our DFT code, 2 runs (4 to 8 atoms): 4 to 5 s each on 16 vCPUs (AMD EPYC).", "HSE06 band edges of a bulk crystal in our DFT code, 2 runs (4 to 8 atoms): 5 to 8 s each on 16 vCPUs (AMD EPYC, Intel Xeon).", "r²SCAN+rVV10 relaxation of a slab in our DFT code, 5 runs (36 to 108 atoms): 21 to 390 s each on 16 vCPUs (AMD EPYC).", "r²SCAN+rVV10 single point of a slab in our DFT code, 5 runs (36 to 108 atoms): 9 to 152 s each on 16 vCPUs (AMD EPYC, Intel Xeon)."]}